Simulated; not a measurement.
{"formula": "Na4CdSi2Se6", "space_group": "C2", "property": "band gap", "method": {"name": "HSE06, without phonons or spin–orbit coupling, but for the values that name the coupling", "program": "dft", "known_error": "In our tests on 150 semiconductors to which it gave 1 to 4 eV, HSE06 missed the measured gap by 0.3 eV on average, and was up to about 1 eV too narrow in ionic ones."}, "notes": ["HSE06's band edges were sought on its k-mesh, at points where the ground state's bands lie at or near their edges, and where its own levels pointed to a narrower gap. So a place that symmetry doesn't fix is usually taken from those bands, and is only rough.", "Coordinates of k are in the reciprocal axes of the conventional cell."], "structure": {"cell": {"a": 7.761, "b": 11.962, "c": 7.052, "beta": 106.95}, "sites": [["Na", "2a", 0, 0, 0], ["Na", "2a", 0, 0.3117, 0], ["Na", "2a", 0, 0.6449, 0], ["Na", "2b", 0, 0.4702, 0.5], ["Cd", "2b", 0, 0.8333, 0.5], ["Si", "4c", 0.1567, 0.1521, 0.5546], ["Se", "4c", 0.2353, 0.991, 0.7372], ["Se", "4c", 0.2401, 0.8055, 0.2546], ["Se", "4c", 0.2403, 0.6588, 0.7159]], "relaxed_in": "r²SCAN", "starting_structure": "a guess, made by putting other elements into another crystal's structure, and relaxing or resizing it with learned potentials"}, "values": {"band_gap_eV": 3.19, "gap_type": "indirect", "valence_top_at": "near k = (0.4, 0, −0.6)", "conduction_bottom_at": "Γ", "least_direct_gap_eV": 3.41, "least_direct_gap_at": "near k = (0.36, 1, −0.35)", "band_gap_with_spin_orbit_eV": 3.17}, "ground_state": {"method": "r²SCAN", "program": "dft", "energy_above_hull_meV_per_atom": 0, "band_gap_eV": 2.8, "magnetic_order": "none"}, "notes_on_the_results": {"notes": ["The gap with spin–orbit coupling is HSE06's, less the 0.02 eV that the coupling takes from the gap in r²SCAN on this structure."]}, "run_times": {"this_property": ["HSE06 single point with band energies (13 atoms, 30 k-points, bands at 8 k-points): 23 s on 16 vCPUs (AMD EPYC).", "r²SCAN+SOC single point with band energies (13 atoms, 30 k-points, with a search for the band edges over many further k-points): 57 s on 16 vCPUs (AMD EPYC).", "Together these used 21 vCPU-minutes.", "Of these, the runs added for a study of the band edges with spin–orbit coupling (methods run: r²SCAN+SOC) used 15 vCPU-minutes.", "A calculation may also rest on runs that weren't added for it."]}}